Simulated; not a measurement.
{"title": "Ordered monolayers of R–SH (R = octyl) on bare NiAl(110)", "method": "Plane-wave PAW DFT in VASP 6.6.1, at 0 K with no vibrations. rev-vdW-DF2 relaxed the structures, and r²SCAN+rVV10, optB88-vdW and BEEF-vdW are single points on those. The three vdW-DFs use VASP's recommended PAW datasets at 500 eV, and r²SCAN+rVV10 harder ones at 600 eV. The single points have real-space projectors, a dipole correction and on a metal a finer mesh of k-points than the relaxations. Smearing is Gaussian, of 0.15 eV on a metal and otherwise 0.03, and energies are extrapolated to none. At each density, rigid molecules with extended chains were packed from random starts, the learned potential PET-MAD-S with D3 relaxed and varied the best of those, and DFT relaxed the lowest few. The free molecule is the lowest of up to four conformers, with its chain extended.", "known_errors": "This kind of calculation missed our marks against measured monolayers, each of which was compared at its measured density, or else at the one with the lowest energy per molecule. For 33 layers the change of work function was off by 0.5 to 0.6 eV (69 to 87%, by the functional), mostly too negative, which is about as poor as guessing one value. Only 8 of those were measured from a clean face, and there rev-vdW-DF2 was off by 0.4 eV (56%). The tilts of 22 were off by 23° (109%), mostly too large. The thicknesses of 13 were off by 18%, and the densities of 18 by 19%, both mostly too small. The energies are unchecked. A second, harder search of 55 random layers found a packing over 0.1 eV lower for 3 of them, by up to 0.3 eV (16%). It moved their changes of work function, which depend strongly on the packing, by about 0.14 eV (12%) on average, and by up to 1.6 eV. Finer k-points moved 16 layers' energies by at most 0.02 eV (0.3% on average). The layer is a perfect crystal with at most three molecules in its cell, on a flat face. So small a cell can space the heads unevenly, which overstates a layer's crowding. A real layer has disordered chains, domains and pinholes, and may rebuild the face, as thiolates do on Cu, Ag and Au by binding adatoms. The search started from the stated form of the head, with acidic protons free to move, so another form may be lower. No barrier to forming the layer, or to its falling apart, was calculated. The energies leave out the entropy that a gas loses on binding, and any solvent, so they don't by themselves say which density forms. ", "face": {"name": "bare NiAl(110)", "made": "The slab was cut from the bulk crystal, with 4 atomic layers. The lowest 2 are held at the bulk's places. It keeps the lattice constants of r²SCAN+rVV10, and was relaxed again in each layer's own cell."}, "molecule": {"formula": "C₈H₁₈S", "smiles": "SCCCCCCCC", "R": "octyl"}, "equation": "R–SH → RS* + ½ H₂", "notation": "* marks what is on the face, and a negative energy is downhill from the clean face and the gas. A tilt is from the face's normal, and the thickness runs from the clean face's highest atom to each molecule's highest, both other than H, and is averaged over the cell's molecules. The change of work function is that of the vacuum level over the face, against that under the slab.", "layers": [{"molecules_per_nm²": 4.33, "area_per_molecule_Å²": 23.1, "molecules_in_the_cell": 1, "k_points": "9×9", "energy_of_the_equation_per_molecule_eV": {"rev-vdW-DF2": -1.75, "r²SCAN+rVV10": -1.83, "optB88-vdW": -2.0, "BEEF-vdW": -1.21}, "energy_per_area_in_rev-vdW-DF2_eV_per_nm²": -7.6, "change_of_work_function_eV": {"rev-vdW-DF2": -1.3, "r²SCAN+rVV10": -1.42, "optB88-vdW": -1.27, "BEEF-vdW": -1.21}, "work_function_of_the_clean_slab_eV": {"rev-vdW-DF2": 4.97, "r²SCAN+rVV10": 4.9, "optB88-vdW": 4.91, "BEEF-vdW": 4.93}, "tilt_of_each_tail_degrees": [45], "thickness_Å": 9.1, "gauche_bonds_within_the_cell's_tails": 0, "each_molecule's_bonds_to_the_face_Å": ["S–Ni 2.27, S–Al 2.36"], "packings_relaxed_with_the_potential": 60, "DFT's_other_packings_above_it_eV_per_molecule": [0.08, 0.08]}, {"molecules_per_nm²": 3.46, "area_per_molecule_Å²": 28.9, "molecules_in_the_cell": 2, "k_points": "4×8", "energy_of_the_equation_per_molecule_eV": {"rev-vdW-DF2": -1.79, "r²SCAN+rVV10": -1.87, "optB88-vdW": -2.02, "BEEF-vdW": -1.28}, "energy_per_area_in_rev-vdW-DF2_eV_per_nm²": -6.2, "change_of_work_function_eV": {"rev-vdW-DF2": -1.07, "r²SCAN+rVV10": -1.17, "optB88-vdW": -1.06, "BEEF-vdW": -0.99}, "work_function_of_the_clean_slab_eV": {"rev-vdW-DF2": 4.91, "r²SCAN+rVV10": 4.88, "optB88-vdW": 4.89, "BEEF-vdW": 4.91}, "tilt_of_each_tail_degrees": [59, 54], "thickness_Å": 7.7, "gauche_bonds_within_the_cell's_tails": 0, "each_molecule's_bonds_to_the_face_Å": ["S–Ni 2.27, S–Al 2.37", "S–Ni 2.29, S–Al 2.36"], "packings_relaxed_with_the_potential": 80, "DFT's_other_packings_above_it_eV_per_molecule": [0.02, 0.06]}], "between_the_densities": {"molecules_per_nm²_with_the_lowest_energy_per_molecule": {"rev-vdW-DF2": 3.46, "r²SCAN+rVV10": 3.46, "optB88-vdW": 3.46, "BEEF-vdW": 3.46}, "one_density_is_within_0.05_eV_of_the_lowest_in_every_method": true, "energy_of_each_added_molecule_eV": {"from 3.46 to 4.33 per nm²": {"rev-vdW-DF2": -1.6, "r²SCAN+rVV10": -1.7, "optB88-vdW": -1.9, "BEEF-vdW": -0.9}}, "note": "An added molecule's energy is a small difference between two layers, which magnifies their errors several times."}, "structure_of_one_layer": {"molecules_per_nm²": 4.33, "cell_Å": [[-2.857, 4.041, 0.0], [-2.857, -4.041, 0.0], [0.0, 0.0, 36.0]], "atoms_Å": ["Ni -2.86 2.02 1.00 held", "Al -4.29 0.00 1.00 held", "Ni 0.00 0.00 3.02 held", "Al -1.43 -2.02 3.02 held", "Ni -2.90 -2.05 5.09", "Al -1.40 -0.05 5.04", "Ni -2.82 -0.02 6.92", "Al -1.42 1.93 7.25", "Ni -2.86 -2.02 1.00 held", "Al -1.43 0.00 1.00 held", "Ni -2.86 0.00 3.02 held", "Al -1.43 2.02 3.02 held", "Ni -2.83 1.98 5.05", "Al -4.31 -0.03 5.05", "Ni 0.00 -0.01 7.11", "Al -1.42 -2.04 7.06", "S -4.77 -0.69 9.07", "C -5.95 -1.53 10.23", "C -7.00 -0.59 10.78", "C -7.80 -1.26 11.90", "C -8.86 -0.36 12.54", "C -9.55 -1.02 13.73", "C -10.64 -0.17 14.37", "C -11.26 -0.82 15.61", "C -12.34 0.04 16.27", "H -5.30 -1.91 11.04", "H -6.40 -2.40 9.72", "H -7.68 -0.27 9.96", "H -6.52 0.33 11.16", "H -7.10 -1.60 12.69", "H -8.28 -2.17 11.51", "H -9.61 -0.08 11.78", "H -8.39 0.58 12.87", "H -9.98 -1.99 13.42", "H -8.79 -1.27 14.50", "H -10.22 0.81 14.65", "H -11.43 0.04 13.63", "H -10.46 -1.04 16.34", "H -11.68 -1.80 15.33", "H -13.14 0.28 15.56", "H -12.79 -0.48 17.13", "H -11.92 0.99 16.63"]}, "run_times": ["rev-vdW-DF2 relaxation of a molecule in VASP, with the learned potential PET-MAD-S choosing the steps, 2 runs (27 atoms): 268 to 273 s each on 32 vCPUs (AMD EPYC).", "single points of a molecule in VASP, in rev-vdW-DF2, optB88-vdW, BEEF-vdW (27 atoms): 271 s on 32 vCPUs (AMD EPYC).", "single points of a molecule in VASP, in r²SCAN+rVV10 (27 atoms): 659 s on 32 vCPUs (AMD EPYC).", "rev-vdW-DF2 relaxation of a molecule in VASP, with the learned potential PET-MAD-S choosing the steps (2 atoms): 160 s on 8 vCPUs (AMD EPYC).", "single points of a molecule in VASP, in rev-vdW-DF2, optB88-vdW, BEEF-vdW (2 atoms): 206 s on 8 vCPUs (AMD EPYC).", "single points of a molecule in VASP, in r²SCAN+rVV10 (2 atoms): 183 s on 8 vCPUs (AMD EPYC).", "search over packings with the learned potential PET-MAD-S and D3 (42 atoms): 176 s on 16 vCPUs (AMD EPYC).", "rev-vdW-DF2 relaxation in VASP, with the learned potential PET-MAD-S choosing the steps, 9 runs (16 to 42 atoms): 434 to 1,493 s each on 16 vCPUs (AMD EPYC).", "single points in VASP, in rev-vdW-DF2, optB88-vdW, BEEF-vdW, 6 runs (16 to 42 atoms): 1,116 to 3,293 s each on 16 vCPUs (AMD EPYC).", "single points in VASP, in r²SCAN+rVV10, 4 runs (16 to 92 atoms): 2,633 to 7,599 s each on 32 vCPUs (AMD EPYC, Intel Xeon).", "single points in VASP, in rev-vdW-DF2, with spin (42 atoms): 609 s on 16 vCPUs (Intel Xeon).", "search over packings with the learned potential PET-MAD-S and D3 (92 atoms): 417 s on 32 vCPUs (AMD EPYC).", "rev-vdW-DF2 relaxation in VASP, with the learned potential PET-MAD-S choosing the steps, 3 runs (92 atoms): 1,509 to 4,317 s each on 32 vCPUs (AMD EPYC).", "single points in VASP, in rev-vdW-DF2, optB88-vdW, BEEF-vdW, 2 runs (92 atoms): 1,748 to 2,699 s each on 32 vCPUs (AMD EPYC).", "single points in VASP, in rev-vdW-DF2, with spin (92 atoms): 856 s on 32 vCPUs (AMD EPYC)."]}